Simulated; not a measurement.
{"property": "nucleation of a metal on a surface: a small cluster, flat against heaped", "metal": "Ir", "atoms": 6, "substrate": "bare IrO₂(110)", "series": ["Ir clusters on bare IrO₂(110), by the number of atoms", "Clusters of 6 atoms on bare IrO₂(110), by the metal", "Clusters of 6 Ir atoms, by the substrate"], "slab": "The slab was cut from the bulk crystal, with 3 trilayers. The lowest is held at the bulk's places. Its cell has 108 atoms. This thin slab shears by about 0.2 Å across its rows, which a thick one may not.", "method": "Plane-wave PAW DFT, with a dipole correction, a 3×3 k-mesh and 0.15 eV of Gaussian smearing, from which the energies are extrapolated to none. r²SCAN+rVV10 (cutoff 570 eV) chose the structures. RPBE (510 eV) and PBEsol (510 eV) relaxed those again wherever they give a value, with no wider search. All are on r²SCAN+rVV10's lattice. In the DFT code each final energy had a search for lower electronic states with collinear spins, which doesn't try every magnetic order. There is no spin–orbit, zero-point or thermal term, and no vibrations were calculated. The free atom is in each method's lowest state, which needn't be the real atom's.", "search": "The learned potentials PET-MAD-S v1.6.0 and PET-OMat-S v1.0.0 (with D3) and a third one relaxed 530 random, grown and altered starts, and any that split or came within 4.3 Å of its periodic image was dropped. r²SCAN+rVV10 at 450 eV on a 2×2 k-mesh shifted off Γ began to relax 24 of their low structures, and went on with 7, of which 4 had the full settings. A potential also chose some of the relaxations' steps, but every structure here ends on DFT's own forces (at most 0.06 eV/Å, or 0.08 in the other relaxed methods).", "definitions": "A cluster is heaped if an atom sits on top of others, or stands over 1.2 Å above one and clearly further from the slab, so an upright one counts. Any other is called flat, and can be tilted, puckered or even three-dimensional. Either may be a saddle. One under which a bond of the slab has parted counts apart, as reacted. Reactions, alloying and defects weren't searched for. But for their difference, the energies are of the lower of flat and heaped, and a positive binding is a gain.", "known_errors": "This method missed our own marks against measurements. In r²SCAN+rVV10, dimers' binding on metals had a median error of 47% (0.09 eV; always guessing the measured median gives 34%), too strong in 6 of 14, with the right sign in 10 of 11 changes over 0.1 eV. Lone atoms' binding, nearly all on metals, had a median error of 26% (0.53 eV; always guessing the measured median gives 15%), too strong in 21 of 26, with the right sign in 48 of 62 changes over 0.1 eV. Whether the flat cluster of six is the lower gave the observed wetting in 50 of 59 pairs, and wrongly said 'wets' in 9 and 'does not wet' in 0, while guessing that metals alone are wetted gets 50. No nitride, silica or passivated face was among these. A search of twice the effort from another seed, on 25 random pairs of this sort, ended over 0.1 eV lower for 8 of 129 structures and as much higher for 1 (by at most 1.2 eV, or 11% of that one's binding against free atoms). It found 6 forms that the first hadn't, and missed 3. With a denser mesh (and a metal one layer thicker) or a wider sheet, the binding per atom of 12 clusters of four against free atoms moved by at most 0.09 eV (2%). Heaped less flat moved by at most 0.11 eV (10% of its mean size), but for one case whose new search missed the lowest heap, by 2.0 eV.", "doubts": ["Some of these results are doubtful; see the notes after them."], "energies_eV": {"heaped less flat, for the whole cluster (positive if flat is lower)": {"r²SCAN+rVV10": -0.14, "RPBE": 0.0, "PBEsol": -0.21}, "binding per atom, against lone adatoms": {"r²SCAN+rVV10": 1.65, "RPBE": 1.64, "PBEsol": 1.97}, "binding of the last atom, against a lone adatom": {"r²SCAN+rVV10": 1.34, "RPBE": 1.3, "PBEsol": 1.66}, "energy per atom over the bulk metal": {"r²SCAN+rVV10": 1.52, "RPBE": 1.44, "PBEsol": 1.68}, "binding per atom, against free atoms": {"r²SCAN+rVV10": 6.06, "RPBE": 5.09, "PBEsol": 6.69}, "binding against two clusters, of 4 and 2 atoms": {"r²SCAN+rVV10": 1.68, "RPBE": 1.98, "PBEsol": 2.11}, "binding against two clusters, of 3 and 3 atoms": {"r²SCAN+rVV10": 2.89, "RPBE": 2.96, "PBEsol": 3.35}}, "agreement_on_the_sign": {"heaped less flat, for the whole cluster (positive if flat is lower)": "too close to tell, as a value is within 0.05 eV of zero", "binding per atom, against lone adatoms": "all 3 methods agree"}, "structures_in_r²SCAN+rVV10": {"surface_cell_ang": [[11.4, 0.0], [-4.37, 10.52]], "flat": {"shape": "planar", "raised_atoms": 0, "distances_between_neighbours_ang": [2.34, 2.41, 2.41, 2.43, 2.44, 2.5, 2.5], "each_atom's_nearest_in_the_slab_ang": ["O 2.00", "O 2.00", "O 2.00", "O 2.19, Ir 2.47", "O 2.17, Ir 2.49", "O 2.15"], "heights_over_the_clean_slab's_highest_atom_but_H_ang": [1.45, 1.38, 1.43, 0.92, 1.0, 0.99], "largest_move_of_a_slab_atom_but_H_ang": 0.65, "bader_charge_e": 1.84, "atoms'_Hirshfeld_moments_muB": [0.5, 0.2, 0.5, 0.3, 0.6, 0.6], "moment_of_the_cell_muB": 4.4, "work_function_eV": 5.25, "binding_within_the_cluster_lifted_off_and_frozen_eV": 22.07, "binding_of_that_frozen_cluster_to_the_slab_eV": 14.12, "distance_to_its_periodic_image_ang": 6.0, "atoms_from_its_middle_ang": ["Ir -2.67 0.37 0.25", "Ir -0.65 -0.99 0.19", "Ir 1.39 -2.32 0.23", "Ir 0.61 0.93 -0.28", "Ir -1.42 2.38 -0.20", "Ir 2.75 -0.37 -0.20"], "nearest_slab_atoms_ang": ["O -3.99 -0.49 -0.98", "O -1.51 -2.26 -1.10", "O 1.08 -3.87 -0.99", "O 4.27 0.88 -1.04", "O -0.84 4.28 -1.04", "O 1.72 2.59 -1.17", "Ir 0.18 0.28 -2.61", "Ir -2.44 2.01 -2.44", "Ir 2.78 -1.48 -2.43", "O 2.16 0.39 -2.84", "O -0.47 2.15 -2.84", "O 0.80 -1.61 -2.54", "O -1.80 0.13 -2.54", "O 4.80 -1.39 -2.32", "O -3.13 3.90 -2.33", "Ir -2.89 -1.48 -2.36", "Ir -0.27 -3.23 -2.37", "Ir 3.21 1.98 -2.37", "Ir 0.59 3.72 -2.37", "O 3.45 -3.38 -2.18", "O -4.45 1.89 -2.19"]}, "heaped": {"shape": "three-dimensional", "raised_atoms": 1, "distances_between_neighbours_ang": [2.42, 2.44, 2.45, 2.48, 2.49, 2.51, 2.51, 2.53, 2.58], "each_atom's_nearest_in_the_slab_ang": ["O 1.97", "O 2.02", "O 1.97", "O 2.03", "O 1.94", "O 4.24"], "heights_over_the_clean_slab's_highest_atom_but_H_ang": [1.07, 1.15, 1.11, 1.05, 0.98, 2.88], "largest_move_of_a_slab_atom_but_H_ang": 0.39, "bader_charge_e": 1.83, "atoms'_Hirshfeld_moments_muB": [0.3, 0.5, 0.4, 0.2, 0.6, -0.1], "moment_of_the_cell_muB": 2.0, "work_function_eV": 4.75, "binding_within_the_cluster_lifted_off_and_frozen_eV": 21.02, "binding_of_that_frozen_cluster_to_the_slab_eV": 15.31, "distance_to_its_periodic_image_ang": 5.8, "atoms_from_its_middle_ang": ["Ir 0.96 -1.90 -0.30", "Ir 2.38 0.08 -0.23", "Ir 0.43 1.52 -0.26", "Ir -1.12 -0.37 -0.33", "Ir -3.25 0.92 -0.39", "Ir 0.60 -0.24 1.51"], "nearest_slab_atoms_ang": ["O -4.62 -0.18 -1.23", "O 0.52 -3.57 -1.26", "O 1.17 3.03 -1.30", "O 3.72 1.23 -1.23", "O -2.09 -1.83 -1.35", "Ir -3.10 2.25 -2.49", "Ir -0.46 0.57 -2.67", "Ir 2.15 -1.18 -2.57", "O -2.44 0.41 -2.96", "O 1.52 0.70 -2.81", "O 0.17 -1.30 -2.93", "O -1.13 2.46 -2.55", "O 4.17 -1.10 -2.38", "O -5.11 2.19 -2.46", "Ir -3.53 -1.20 -2.59", "Ir -0.90 -2.92 -2.58", "O 2.82 -3.08 -2.55", "Ir 2.60 2.31 -2.57"]}}, "lone_adatom": {"binding_against_the_free_atom_eV": {"r²SCAN+rVV10": 4.4, "RPBE": 3.45, "PBEsol": 4.73}, "in_r²SCAN+rVV10": {"each_atom's_nearest_in_the_slab_ang": ["O 1.91"], "heights_over_the_clean_slab's_highest_atom_but_H_ang": [0.95], "largest_move_of_a_slab_atom_but_H_ang": 0.56, "bader_charge_e": 0.43, "atoms'_Hirshfeld_moments_muB": [1.2], "moment_of_the_cell_muB": 0.1, "work_function_eV": 5.6}}, "free_atom's_unpaired_electrons": {"r²SCAN+rVV10": 3.0, "RPBE": 3.0, "PBEsol": 3.0}, "bulk_metal_cohesive_energy_eV": {"r²SCAN+rVV10": 7.58, "RPBE": 6.53, "PBEsol": 8.38}, "clean_slab_in_r²SCAN+rVV10": {"work_function_eV": 6.09}, "other_runs": "Those of the lone adatom, the clean slab and the other references are in this pair's record of two atoms, and each smaller cluster's in its own.", "notes_on_the_results": {"doubts": ["Under the lone adatom, a slab atom over 4.5 Å away moved by 0.6 Å, so its energy may include a change of the surface itself.", "Under the flat cluster, a slab atom over 4.5 Å away moved by 0.5 Å, so its energy may include a change of the surface itself."]}, "run_times": ["relaxations with a learned potential, and not DFT, 5 runs (114 atoms): 2 to 36 s each on one shared H100.", "search for a cluster's structures on the learned potential PET-MAD-S v1.6.0 (114 atoms): 647 s on 8 vCPUs (AMD EPYC).", "search for a cluster's structures on the learned potential PET-OMat-S v1.0.0 (114 atoms): 1,020 s on 8 vCPUs (AMD EPYC).", "r²SCAN+rVV10 points of a first look at a cluster, in the DFT code, 9 runs (114 atoms): 150 to 626 s each on 16 vCPUs (AMD EPYC, AMD EPYC 9755, Intel Xeon, Intel Xeon 6975P-C, Intel Xeon Platinum 8488C).", "r²SCAN+rVV10 points of a first look at a cluster (first steps chosen on PET-MAD-S v1.6.0, corrected to them), in the DFT code, 6 runs (114 atoms): 198 to 658 s each on 16 vCPUs (AMD EPYC, Intel Xeon).", "r²SCAN+rVV10 points of a first look at a cluster (first steps chosen on PET-OMat-S v1.0.0, corrected to them), in the DFT code, 9 runs (114 atoms): 143 to 1,480 s each on 16 vCPUs (AMD EPYC, AMD EPYC 9755, Intel Xeon, Intel Xeon 6975P-C).", "r²SCAN+rVV10 points that relax a cluster (first steps chosen on PET-MAD-S v1.6.0, corrected to them), in the DFT code (114 atoms): 412 s on 16 vCPUs (Intel Xeon).", "r²SCAN+rVV10 points that relax a cluster (first steps chosen on PET-OMat-S v1.0.0, corrected to them), in the DFT code, 2 runs (114 atoms): 277 to 834 s each on 16 vCPUs (AMD EPYC, Intel Xeon).", "r²SCAN+rVV10 points that relax a cluster, in the DFT code, 3 runs (114 atoms): 350 to 1,291 s each on 16 vCPUs (AMD EPYC, Intel Xeon).", "r²SCAN+rVV10 points that relax a cluster, with the search for lower states, in the DFT code, 2 runs (114 atoms): 1,978 to 2,182 s each on 32 vCPUs (AMD EPYC, Intel Xeon).", "r²SCAN+rVV10 points that relax a cluster, with the search for lower states (first steps chosen on PET-MAD-S v1.6.0, corrected to them), in the DFT code, 2 runs (114 atoms): 2,320 to 2,548 s each on 32 vCPUs (AMD EPYC).", "RPBE points that relax a cluster, with the search for lower states, in the DFT code (114 atoms): 1,150 s on 32 vCPUs (AMD EPYC).", "PBEsol points that relax a cluster, with the search for lower states, in the DFT code (114 atoms): 726 s on 32 vCPUs (AMD EPYC).", "r²SCAN+rVV10 single points of a cluster lifted off its slab, with the search for lower states, in the DFT code, 2 runs (6 atoms): 797 to 1,241 s each on 8 vCPUs (AMD EPYC).", "RPBE points that relax a cluster, with the search for lower states (first steps chosen on PET-MAD-S v1.6.0, corrected to them), in the DFT code (114 atoms): 645 s on 32 vCPUs (Intel Xeon).", "PBEsol points that relax a cluster, with the search for lower states (first steps chosen on PET-MAD-S v1.6.0, corrected to them), in the DFT code (114 atoms): 770 s on 32 vCPUs (AMD EPYC)."]}